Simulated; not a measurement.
{"reaction": "Rh(Me-amd)(CO)2 + Cl → Rh(CH3NC(CH2)NCH3)(CO)2 + HCl", "what": "Abstraction in the gas: Cl takes H from C.", "abbreviations": {"Me-amd": "N,N'-dimethylacetamidinate, C4H9N2"}, "about": "One reaction of two uncharged molecules in the gas. The first is a precursor for atomic layer or chemical vapour deposition, a fragment of one or the product of its earlier exchanges, and the other a co-reactant, etchant, by-product or radical that it may meet. Such reactions run where doses overlap, and are only analogues of those on a surface. The reaction was listed by rule, so the same pair may react faster in another way, and its molecules may never have been made. Each is taken as a monomer, though some, such as BH3 and many of Al's, dimerise. Formulas show which atoms are joined, and no multiple bonds.", "method": {"program": "PySCF 2.15.1, in Gaussian basis sets with density fitting. Elements beyond Kr have scalar-relativistic core potentials, and lighter ones no relativity.", "search": "The learned potential OrbMol-v2 searched each molecule's shapes, conformers and spins. It sought the path from random guesses with the bonds half made, and by drawing the free molecules together, and followed each saddle down on both sides. Isomers of one complex are taken to interconvert freely.", "structures": "The lowest few forms of each molecule and the lowest path's saddles were relaxed in ωB97X-D3(BJ), in def2-TZVP with def2-SVP on C and H. So were that path's intermediates, and the reactants' complex and the deepest one where the potential binds them by over 34 kJ/mol, in one whole spin. That functional also gave the harmonic vibrations (by finite differences), the dipoles, the Mayer bond orders and the Hirshfeld charges, whose free atoms are spherical, spin-restricted Hartree–Fock ones.", "energies": "Single points on those structures in def2-TZVPD, with no counterpoise correction. ωB97M-V is the main method, and each molecule has the spin that is lowest in it. Open shells are unrestricted, and so is a singlet saddle, pair's complex or molecule with a partly filled d shell, where ωB97X-D3(BJ) finds that lower. Those states were tested for stability only in that functional, from which the others start. The d⁰ molecules of Cr, Ru and Os were tested too, unless a doubt says otherwise, but are taken as open shells only where all four functionals prefer that by 8 kJ/mol or more, since exact exchange favours it. Other singlet molecules are restricted and untested. r²SCAN has no exact exchange, and usually puts barriers too low. Spin–orbit coupling is left out, but for the levels of free O, OH and halogen atoms, which are from separate first-order PBE0 runs in our DFT code.", "thermal_terms": "Ideal gases at 1 bar, of rigid rotors with unscaled harmonic vibrations, each in one conformer. The entropy of modes under about 100 cm⁻¹ is damped by Grimme's formula. All the methods share these terms.", "rates": "Transition-state theory from the free reactants over each saddle, with Eckart's tunnelling. That is in series with their meeting, as hard spheres 5 Å across, and with the products' parting, by detailed balance with such a meeting (or for a single product, with its falling apart at kT/h). They're forward rates, in the limit of high pressure, with any complex in a steady state. An error of 10 kJ/mol changes one eightfold at 300 °C. The shared entropies' error can be tenfold too, and isn't in the spread."}, "known_errors": ["Against measurements on small molecules, ωB97M-V missed three of our five marks. Its reaction enthalpies are off by 7 kJ/mol on average (8%) in 27 cases with no transition metal, which passed, and by 20 (24%) in 14 with one, which missed. Its 16 rates of abstraction are off threefold on average, which passed. Its 12 other rates are off twentyfold, and their changes between like cases by 106%, which missed. The worst are its only two of transition metals: Ti(NMe2)4 with NH3 is ten million times too slow, for no known reason, and Fe(CO)4 with H2, which changes spin, 20,000 times too fast. Its 20 activation energies are off by 7 kJ/mol (42%), which missed. In that order CCSD(T), which lacks that Ti case, is off by 6%, 16%, elevenfold, eightfold and 21%. Four more cases have no calculated rate. Nearly all the rates are of silanes and germanes, and none is of Mo, W, Ru, Rh or Ir, nor of an exchange between centres, a silylation, an addition to an oxo or a transfer of O.", "In 47 random cases with a rate, most of them small, a separate search from other random starts gave one over ten times higher in 1 (2%), by 300,000 times, and over ten times lower in 2.", "DFT refines only the potential's lowest saddle for a stage, unless that fails. "], "molecules": {"Rh(Me-amd)(CO)2": {"spin": "singlet", "reacting_bonds": ["C–H 1.10 Å, order 0.94"], "charges_e": ["Rh +0.22", "C -0.10"], "dipole_D": 3.68, "symmetry_number": 1}, "Cl": {"spin": "doublet", "dipole_D": 0.0, "symmetry_number": 1}, "Rh(CH3NC(CH2)NCH3)(CO)2": {"spin": "doublet", "charges_e": ["Rh +0.22"], "dipole_D": 3.53, "symmetry_number": 1}, "HCl": {"spin": "singlet", "reacting_bonds": ["Cl–H 1.28 Å, order 0.99"], "charges_e": ["Cl -0.13"], "dipole_D": 1.26, "symmetry_number": 1}}, "reaction_enthalpy_at_298_K_kJ_mol": {"ωB97M-V": -26.8, "PW6B95-D3(BJ)": -32.3, "PBE0-D3(BJ)": -35.3, "r²SCAN-D4": -50.4, "range": "23.6 kJ/mol, 65% of their mean size", "signs": "agree"}, "of_which_zero_point_kJ_mol": -17.8, "reaction_entropy_at_298_K_J_mol_K": 19.7, "ωB97M-V_reaction_free_energy_at_1_bar_kJ_mol": {"100 °C": -34.5, "200 °C": -37.2, "300 °C": -40.0, "400 °C": -43.0}, "paths": [{"whole_spin": "doublet", "tries": 208, "path": "The lowest found. A lower one may exist.", "stages": [{"saddle_between": "the reactants' complex and the products' complex, by descents on the potential, whose saddle is like this one", "imaginary_mode_cm-1": "910i", "enthalpy_over_the_free_reactants_at_298_K_kJ_mol": {"ωB97M-V": -21.5, "PW6B95-D3(BJ)": -35.8, "PBE0-D3(BJ)": -47.0, "r²SCAN-D4": -65.6, "range": "44.1 kJ/mol, 104% of their mean size", "signs": "agree"}, "of_which_zero_point_kJ_mol": -17.2, "entropy_at_298_K_J_mol_K": -131.1, "parting": ["C–H 1.45 Å, order 0.41"], "forming": ["Cl–H 1.53 Å, order 0.56"], "charge_on_the_first_reactants_atoms_e": 0.42, "spin_on_them": 1.02, "structure_Å": "Rh 0.00 0.00 0.00; C 2.96 -0.13 1.39; H 2.86 0.94 1.63; H 3.22 -0.69 2.31; H 3.79 -0.26 0.67; N 1.74 -0.63 0.82; C 1.63 -1.94 0.44; C 2.61 -2.94 0.49; H 2.28 -3.97 0.34; H 3.41 -2.81 1.22; H 3.20 -2.55 -0.77; N 0.43 -1.97 -0.22; C 0.02 -3.14 -0.94; H -0.04 -4.01 -0.26; H -0.97 -2.97 -1.40; H 0.76 -3.36 -1.73; C 0.00 1.85 0.39; O 0.04 2.96 0.63; C -1.65 0.16 -0.90; O -2.64 0.23 -1.45; Cl 3.69 -2.01 -2.12"}], "lowest_complexes_found": [{"what": "the reactants' complex", "enthalpy_over_the_free_reactants_at_298_K_kJ_mol": {"ωB97M-V": -185.2, "PW6B95-D3(BJ)": -177.0, "PBE0-D3(BJ)": -177.3, "r²SCAN-D4": -187.0, "range": "10.0 kJ/mol, 6% of their mean size", "signs": "agree"}, "entropy_at_298_K_J_mol_K": -129.0, "parting": ["C–H 1.10 Å, order 0.93"], "forming": ["Cl–H 3.33 Å, order 0.00"], "other_bonds_between_the_two": ["Rh–Cl 2.46 Å, order 0.85"], "charge_on_the_first_reactants_atoms_e": 0.4, "spin_on_them": 0.78}]}], "rates": {"°C": [100, 200, 300, 400], "log10_rate_constant_cm3_per_molecule_and_s": {"ωB97M-V": [-10.3, -10.7, -11.0, -11.1], "PW6B95-D3(BJ)": [-9.4, -9.6, -9.8, -10.1], "PBE0-D3(BJ)": [-9.4, -9.4, -9.4, -9.5], "r²SCAN-D4": [-9.4, -9.4, -9.3, -9.3], "range": [0.9, 1.3, 1.7, 1.8]}, "ωB97M-V_log10_chance_per_collision": [-0.9, -1.4, -1.7, -1.9], "ωB97M-V_limited_at_300_°C_by": "a saddle", "ωB97M-V_tunnelling_factor_at_the_highest_saddle": [1.0, 1.0, 1.0, 1.0]}, "doubts": ["Some of these results are doubtful; see the notes after them."], "notes_on_the_results": {"doubts": ["Its highest saddle lies below the free reactants in electronic energy, where transition-state theory overstates the rate. No barrier was sought on the way into the complex before it.", "At 100 °C and 1 bar a complex's free energy in ωB97M-V is 103 kJ/mol under both the free reactants' and the products'. So once collisions have cooled it the pair can be held there, and the products may come far more slowly than this rate, which counts only free reactants."]}, "run_times": ["search over shapes, conformers and spins, with the learned potential OrbMol-v2, 3 runs (2 to 20 atoms): 10 to 133 s each on 4 vCPUs (AMD EPYC).", "ωB97X-D3(BJ) relaxations and vibrations, and single points in four functionals, in PySCF (20 atoms): 1,319 s on 16 vCPUs (AMD EPYC).", "ωB97X-D3(BJ) relaxations and vibrations, and single points in four functionals, in PySCF, 2 runs (1 to 2 atoms): 4 to 8 s each on 4 vCPUs (AMD EPYC).", "ωB97X-D3(BJ) relaxations and vibrations, and single points in four functionals, in PySCF (19 atoms): 3,974 s on 8 vCPUs (AMD EPYC).", "search for a reaction's path, with the learned potential OrbMol-v2, 2 runs (21 atoms): 730 to 745 s each on 16 vCPUs (AMD EPYC).", "ωB97X-D3(BJ) saddle search and vibrations, and single points in four functionals, in PySCF (21 atoms): 4,658 s on 16 vCPUs (Intel Xeon).", "ωB97X-D3(BJ) relaxation of a complex, its vibrations, and single points in four functionals, in PySCF (21 atoms): 5,386 s on 16 vCPUs (AMD EPYC)."]}